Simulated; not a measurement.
{"title": "Ordered monolayers of R–SH (R = benzyl) on bare Rh(111)", "method": "Plane-wave PAW DFT in VASP 6.6.1, at 0 K with no vibrations. rev-vdW-DF2 relaxed the structures, and r²SCAN+rVV10, optB88-vdW and BEEF-vdW are single points on those. The three vdW-DFs use VASP's recommended PAW datasets at 500 eV, and r²SCAN+rVV10 harder ones at 600 eV. The single points have real-space projectors, a dipole correction and on a metal a finer mesh of k-points than the relaxations. Smearing is Gaussian, of 0.15 eV on a metal and otherwise 0.03, and energies are extrapolated to none. At each density, rigid molecules with extended chains were packed from random starts, the learned potential PET-MAD-S with D3 relaxed and varied the best of those, and DFT relaxed the lowest few. The free molecule is the lowest of up to four conformers, with its chain extended. Further searches started with a ring lying flat on the face, and at each density also with an upright molecule beside it. That one had to stay bound to the face.", "known_errors": "This kind of calculation missed our marks against measured monolayers, each of which was compared at its measured density, or else at the one with the lowest energy per molecule. For 33 layers the change of work function was off by 0.5 to 0.6 eV (69 to 87%, by the functional), mostly too negative, which is about as poor as guessing one value. Only 8 of those were measured from a clean face, and there rev-vdW-DF2 was off by 0.4 eV (56%). The tilts of 22 were off by 23° (109%), mostly too large. The thicknesses of 13 were off by 18%, and the densities of 18 by 19%, both mostly too small. The energies are unchecked. A second, harder search of 55 random layers found a packing over 0.1 eV lower for 3 of them, by up to 0.3 eV (16%). It moved their changes of work function, which depend strongly on the packing, by about 0.14 eV (12%) on average, and by up to 1.6 eV. Finer k-points moved 16 layers' energies by at most 0.02 eV (0.3% on average). The layer is a perfect crystal with at most three molecules in its cell, on a flat face. So small a cell can space the heads unevenly, which overstates a layer's crowding. A real layer has disordered chains, domains and pinholes, and may rebuild the face, as thiolates do on Cu, Ag and Au by binding adatoms. The search started from the stated form of the head, with acidic protons free to move, so another form may be lower. No barrier to forming the layer, or to its falling apart, was calculated. The energies leave out the entropy that a gas loses on binding, and any solvent, so they don't by themselves say which density forms. ", "face": {"name": "bare Rh(111)", "made": "The slab was cut from the bulk crystal, with 4 atomic layers. The lowest 2 are held at the bulk's places. It keeps the lattice constants of r²SCAN+rVV10, and was relaxed again in each layer's own cell.", "caveat": "In r²SCAN+rVV10 this slab is slightly lower with weak magnetic moments, which are probably an artefact of the functional."}, "molecule": {"formula": "C₇H₈S", "smiles": "SCc1ccccc1", "R": "benzyl"}, "equation": "R–SH → RS* + ½ H₂", "notation": "* marks what is on the face, and a negative energy is downhill from the clean face and the gas. A tilt is from the face's normal, and the thickness runs from the clean face's highest atom to each molecule's highest, both other than H, and is averaged over the cell's molecules. The change of work function is that of the vacuum level over the face, against that under the slab.", "layers": [{"molecules_per_nm²": 4.6, "area_per_molecule_Å²": 21.7, "molecules_in_the_cell": 2, "k_points": "5×9", "energy_of_the_equation_per_molecule_eV": {"rev-vdW-DF2": -2.2, "r²SCAN+rVV10": -2.41, "optB88-vdW": -2.3, "BEEF-vdW": -1.63}, "energy_per_area_in_rev-vdW-DF2_eV_per_nm²": -10.1, "change_of_work_function_eV": {"rev-vdW-DF2": -1.63, "r²SCAN+rVV10": -1.56, "optB88-vdW": -1.59, "BEEF-vdW": -1.44}, "work_function_of_the_clean_slab_eV": {"rev-vdW-DF2": 5.46, "r²SCAN+rVV10": 5.25, "optB88-vdW": 5.47, "BEEF-vdW": 5.36}, "tilt_of_each_tail_degrees": [17, 22], "thickness_Å": 7.1, "each_molecule's_bonds_to_the_face_Å": ["S–Rh 2.29, S–Rh 2.30, S–Rh 3.00", "S–Rh 2.30, S–Rh 2.30, S–Rh 2.81"], "packings_relaxed_with_the_potential": 80, "DFT's_other_packings_above_it_eV_per_molecule": [0.05, 0.1]}, {"molecules_per_nm²": 4.02, "area_per_molecule_Å²": 24.9, "molecules_in_the_cell": 2, "k_points": "5×8", "energy_of_the_equation_per_molecule_eV": {"rev-vdW-DF2": -2.38, "r²SCAN+rVV10": -2.6, "optB88-vdW": -2.48, "BEEF-vdW": -1.86}, "energy_per_area_in_rev-vdW-DF2_eV_per_nm²": -9.6, "change_of_work_function_eV": {"rev-vdW-DF2": -1.58, "r²SCAN+rVV10": -1.52, "optB88-vdW": -1.52, "BEEF-vdW": -1.39}, "work_function_of_the_clean_slab_eV": {"rev-vdW-DF2": 5.45, "r²SCAN+rVV10": 5.25, "optB88-vdW": 5.45, "BEEF-vdW": 5.36}, "tilt_of_each_tail_degrees": [42, 42], "thickness_Å": 6.5, "each_molecule's_bonds_to_the_face_Å": ["S–Rh 2.28, S–Rh 2.29, S–Rh 2.81", "S–Rh 2.29, S–Rh 2.29, S–Rh 2.81"], "packings_relaxed_with_the_potential": 80, "DFT's_other_packings_above_it_eV_per_molecule": [0.03, 0.06]}, {"molecules_per_nm²": 3.22, "area_per_molecule_Å²": 31.1, "molecules_in_the_cell": 2, "k_points": "5×6", "energy_of_the_equation_per_molecule_eV": {"rev-vdW-DF2": -2.83, "r²SCAN+rVV10": -3.16, "optB88-vdW": -2.71, "BEEF-vdW": -1.82}, "energy_per_area_in_rev-vdW-DF2_eV_per_nm²": -9.1, "change_of_work_function_eV": {"rev-vdW-DF2": -1.99, "r²SCAN+rVV10": -1.96, "optB88-vdW": -1.95, "BEEF-vdW": -1.79}, "work_function_of_the_clean_slab_eV": {"rev-vdW-DF2": 5.46, "r²SCAN+rVV10": 5.25, "optB88-vdW": 5.47, "BEEF-vdW": 5.37}, "tilt_of_each_tail_degrees": [101, 58], "thickness_Å": 4.4, "each_molecule's_bonds_to_the_face_Å": ["C–Rh 2.13, C–Rh 2.15, C–Rh 2.18, C–Rh 2.19, C–Rh 2.20, C–Rh 2.22, S–Rh 2.29, S–Rh 2.34, S–Rh 2.51", "S–Rh 2.26, S–Rh 2.31, S–Rh 2.31"], "packings_relaxed_with_the_potential": 55, "doubts": ["Some of these results are doubtful; see the notes after them."], "notes_on_the_results": {"doubts": ["A ring has leant over, and binds the metal through its own carbons, so its values are unlike an upright layer's, which in BEEF-vdW is often the lower."]}}], "between_the_densities": {"molecules_per_nm²_with_the_lowest_energy_per_molecule": {"rev-vdW-DF2": 3.22, "r²SCAN+rVV10": 3.22, "optB88-vdW": 3.22, "BEEF-vdW": 4.02}, "one_density_is_within_0.05_eV_of_the_lowest_in_every_method": true, "energy_of_each_added_molecule_eV": {"from 3.22 to 4.02 per nm²": {"rev-vdW-DF2": -0.6, "r²SCAN+rVV10": -0.3, "optB88-vdW": -1.6, "BEEF-vdW": -2.0}, "from 4.02 to 4.60 per nm²": {"rev-vdW-DF2": -0.9, "r²SCAN+rVV10": -1.1, "optB88-vdW": -1.0, "BEEF-vdW": 0.0}}, "note": "An added molecule's energy is a small difference between two layers, which magnifies their errors several times."}, "structure_of_one_layer": {"molecules_per_nm²": 4.6, "cell_Å": [[-6.696, -6.959, 0.0], [4.018, -2.32, 0.0], [0.0, 0.0, 30.0]], "atoms_Å": ["Rh 2.68 -3.09 1.00 held", "Rh 0.00 -1.55 3.19 held", "Rh 1.35 -2.31 5.35", "Rh 2.66 -3.11 7.62", "Rh 0.00 -3.09 1.00 held", "Rh 1.34 -3.87 3.19 held", "Rh -1.34 -2.31 5.36", "Rh -0.03 -3.10 7.53", "Rh -2.68 -7.73 1.00 held", "Rh -5.36 -6.19 3.19 held", "Rh -4.02 -6.95 5.39", "Rh -2.68 -7.74 7.50", "Rh 1.34 -0.77 1.00 held", "Rh 2.68 -1.55 3.19 held", "Rh 0.01 -0.00 5.37", "Rh 1.33 -0.78 7.61", "Rh -1.34 -5.41 1.00 held", "Rh 0.00 -6.19 3.19 held", "Rh -2.67 -4.64 5.37", "Rh -1.34 -5.41 7.61", "Rh -4.02 -5.41 1.00 held", "Rh -2.68 -6.19 3.19 held", "Rh -1.34 -6.96 5.35", "Rh -4.01 -5.41 7.62", "Rh -2.68 -3.09 1.00 held", "Rh -1.34 -3.87 3.19 held", "Rh -0.00 -4.64 5.36", "Rh -2.64 -3.09 7.50", "S -0.74 -6.58 9.48", "C 0.49 -5.66 10.52", "C 0.56 -6.18 11.93", "C -0.58 -6.63 12.62", "C -0.50 -6.99 13.96", "C 0.72 -6.91 14.64", "C 1.86 -6.48 13.96", "C 1.78 -6.14 12.61", "H 0.13 -4.61 10.50", "H 1.49 -5.67 10.03", "H -1.55 -6.67 12.11", "H -1.40 -7.33 14.48", "H 0.78 -7.19 15.70", "H 2.82 -6.44 14.48", "H 2.68 -5.82 12.08", "S 1.74 -2.09 9.46", "C 3.03 -1.23 10.55", "C 3.11 -1.81 11.92", "C 3.55 -3.12 12.13", "C 3.69 -3.62 13.42", "C 3.37 -2.83 14.52", "C 2.91 -1.53 14.32", "C 2.78 -1.02 13.03", "H 2.75 -0.16 10.56", "H 3.98 -1.34 10.00", "H 3.82 -3.74 11.26", "H 4.09 -4.63 13.57", "H 3.48 -3.23 15.53", "H 2.64 -0.90 15.18", "H 2.43 0.00 12.88"]}, "run_times": ["rev-vdW-DF2 relaxation of a molecule in VASP, with the learned potential PET-MAD-S choosing the steps, 2 runs (16 atoms): 227 to 473 s each on 32 vCPUs (AMD EPYC).", "single points of a molecule in VASP, in rev-vdW-DF2, optB88-vdW, BEEF-vdW (16 atoms): 255 s on 32 vCPUs (AMD EPYC).", "single points of a molecule in VASP, in r²SCAN+rVV10 (16 atoms): 181 s on 32 vCPUs (AMD EPYC).", "rev-vdW-DF2 relaxation of a molecule in VASP, with the learned potential PET-MAD-S choosing the steps (2 atoms): 160 s on 8 vCPUs (AMD EPYC).", "single points of a molecule in VASP, in rev-vdW-DF2, optB88-vdW, BEEF-vdW (2 atoms): 206 s on 8 vCPUs (AMD EPYC).", "single points of a molecule in VASP, in r²SCAN+rVV10 (2 atoms): 183 s on 8 vCPUs (AMD EPYC).", "search over packings with the learned potential PET-MAD-S and D3, 5 runs (58 to 70 atoms): 273 to 535 s each on 32 vCPUs (AMD EPYC, Intel Xeon).", "rev-vdW-DF2 relaxation in VASP, with the learned potential PET-MAD-S choosing the steps, 7 runs (58 to 70 atoms): 1,236 to 2,625 s each on 32 vCPUs (AMD EPYC, Intel Xeon).", "rev-vdW-DF2 relaxation in VASP, with the learned potential PET-MAD-S choosing the steps, 12 runs (20 to 40 atoms): 1,111 to 3,540 s each on 16 vCPUs (AMD EPYC, Intel Xeon).", "single points in VASP, in rev-vdW-DF2, optB88-vdW, BEEF-vdW, 5 runs (58 to 70 atoms): 2,552 to 5,234 s each on 32 vCPUs (AMD EPYC, Intel Xeon).", "single points in VASP, in r²SCAN+rVV10, 6 runs (28 to 70 atoms): 4,621 to 7,738 s each on 32 vCPUs (AMD EPYC, Intel Xeon).", "single points in VASP, in rev-vdW-DF2, with spin, 3 runs (58 to 70 atoms): 1,392 to 2,672 s each on 32 vCPUs (AMD EPYC).", "single points in VASP, in rev-vdW-DF2, optB88-vdW, BEEF-vdW, 5 runs (28 to 40 atoms): 3,352 to 5,679 s each on 16 vCPUs (AMD EPYC).", "search over packings with the learned potential PET-MAD-S and D3, 2 runs (35 atoms): 151 to 276 s each on 16 vCPUs (AMD EPYC, Intel Xeon)."]}